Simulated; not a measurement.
{"property": "migration barrier, by several methods", "host": "GaP", "host_structure": "zinc-blende", "defect": "interstitial W", "charge": 0, "unpaired_electrons": 0, "definition": "The highest point of the lowest path that was found on which the guest can travel without end in at least one direction, counted from the defect's lowest form (a form is a relaxed local minimum), at a fixed charge and spin. As for diffusion in equilibrium, the path needn't pass through that form, though a guest that starts there has to get out of it first. The guest may take a host atom's site while that atom stays beside it (within 3.3 Å for the lowest form, unless the path has a lower one, and about 4.7 Å on the way, or 0.3 Å more in the larger cell). It leaves out the energy to form the defect, and any trapping at others. That path is r²SCAN's, for travel in all three dimensions. A rough first look in r²SCAN tried the charges +4, +3, +2, +1 and 0. This one was taken as the lowest of those over part of the gap. It needn't be the stable one at a given Fermi level.", "in_every_method": "The structures are r²SCAN's, in fixed supercells on the host's r²SCAN lattice, and the other methods' values are at those. A method shares the doubts of those that it builds on. There is no zero-point, thermal or spin–orbit term, and the two functionals have no added dispersion term. The values are for supercells with no spin polarisation, and a state with opposite moments on two parts of the defect can be lower.", "check_against_measurements": "The measured barriers were of guests and vacancies, mostly in silicon, all under 2.1 eV, and none of a halogen. RPA+ and CCSD(T) came no nearer than r²SCAN. The search can miss a lower form or path, which no later method would mend, and a measured barrier can include trapping or be along a harder direction.", "methods": [{"method": "r²SCAN", "program": "dft", "how": "Plane-wave PAW DFT, on the host's r²SCAN lattice, with the supercell fixed and all atoms free. Forms were relaxed from many starts and joined by climbing-image elastic bands, in r²SCAN at 420 eV, in 64 sites with 2×2×2 k-points. The search then went on from its low forms and hops in 216 sites with one mean-value k-point. In all it took 219 relaxations and 171 bands in r²SCAN. r²SCAN's barrier is from single points on the deciding structures, at 520 eV with 2×2×2 k-points. Those runs were made earlier, and aren't among the times below.", "known_error": "It missed 20 measured barriers in covalent semiconductors by 0.11 eV on average (at worst 0.75 too low).", "doubts": ["Some of these results are doubtful; see the notes after them."], "barrier_eV": 2.24, "notes_on_the_results": {"doubts": ["If the spin changes on the way, to 2 unpaired electrons, the barrier in r²SCAN in the smaller cell could be as low as 2.00 eV. The crossing between the spins wasn't calculated.", "If the spin changes on the way, to 4 unpaired electrons, the barrier in r²SCAN could be as low as 1.76 eV. The crossing between the spins wasn't calculated.", "If the spin changes on the way, to 4 unpaired electrons, the barrier in HSE06 could be as low as 1.84 eV. The crossing between the spins wasn't calculated. That was in the earlier runs, in which HSE06 also relaxed the structures."]}}, {"method": "HSE06", "program": "dft", "how": "r²SCAN's value, plus the change from r²SCAN to HSE06 in self-consistent single points, in 64 sites at 520 eV with 2×2×2 k-points.", "known_error": "It missed 20 measured barriers in covalent semiconductors by 0.14 eV on average (at worst 0.76 too low).", "barrier_eV": 2.35}, {"method": "RPA+ on r²SCAN's orbitals", "program": "dft", "how": "r²SCAN's value, plus the change from r²SCAN to exact exchange with random-phase correlation and a local short-range correction, evaluated once on r²SCAN's orbitals. That is for the whole cell of 64 sites at 500 eV, without the cores' correlation, at the one k-point (½, ½, 0).", "known_error": "It missed 19 measured barriers in covalent semiconductors by 0.11 eV on average (at worst 0.78 too low). Another k-point moved its change by up to 0.24 eV in a test with a small gap, and by 0.03 or less in four others.", "barrier_eV": 2.38, "each_run_with_its_scf": ["15.5 minutes on 32 vCPUs, with 21 GiB", "12.5 minutes on 32 vCPUs, with 21 GiB"]}, {"method": "RPA+ on HSE06's orbitals", "program": "dft", "how": "HSE06's value, plus the change from HSE06 to exact exchange with random-phase correlation and a local short-range correction, evaluated once on HSE06's orbitals. That is for the whole cell of 64 sites at 500 eV, without the cores' correlation, at the one k-point (½, ½, 0).", "known_error": "It missed 20 measured barriers in covalent semiconductors by 0.11 eV on average (at worst 0.77 too low). Other k-points moved its change by up to 0.05 eV in five hops in Si and Ge.", "barrier_eV": 2.38, "each_run_with_its_scf": ["18.2 minutes on 32 vCPUs, with 26 GiB", "17.3 minutes on 32 vCPUs, with 26 GiB"]}, {"method": "CCSD(T) embedded in RPA+", "program": "dft", "how": "The value in RPA+ on HSE06's orbitals, plus the change when coupled cluster with singles, doubles and perturbative triples replaces it for a region around the defect, in the same cell and at the same k-point. It keeps about 8 to 11 virtual natural orbitals for each occupied one, with an MP2 correction for more. The rest of the crystal stays in RPA+.", "known_error": "It missed 20 measured barriers in covalent semiconductors by 0.11 eV on average (at worst 0.73 too low). A larger region or more virtual orbitals moved it by up to 0.03 eV in five simple closed-shell hops.", "why_null": "It wasn't run, since a region of whole shells, with all the nearest neighbours of the atoms that change, would have over about 48 occupied orbitals, the limit that was set for these machines' memory.", "barrier_eV": null}], "structures": {"about": "r²SCAN's places in the smaller cell, in Å, of the atoms near the change, at the minimum and then at the saddle, where like atoms are paired by nearness. The saddle needn't lie beside the minimum, so the arrows needn't show a single hop, and an atom's periodic image may be nearer to the guest than the place that is shown.", "unit_cell_ang": [[5.451, 0.0, 0.0], [0.0, 5.451, 0.0], [0.0, 0.0, 5.451]], "supercell_ang": [[0.0, 0.0, 10.902], [10.902, 0.0, 0.0], [0.0, 10.902, 0.0]], "atoms": ["W 0.00 0.00 0.00 → 0.42 0.91 0.91", "P 0.00 0.00 2.72 → 0.17 -0.20 2.96", "P 0.00 2.72 0.00 → 0.17 2.96 -0.20", "Ga -1.46 1.46 1.46 → -1.57 1.79 1.78", "P 2.72 0.00 0.00 → 2.62 0.07 0.07", "Ga 1.46 -1.46 1.46 → 1.28 -1.59 1.35", "Ga 1.46 1.46 -1.46 → 1.28 1.36 -1.59", "Ga -1.46 -1.46 -1.46 → -1.27 -1.35 -1.35", "P -2.72 -0.01 -0.01 → -2.46 0.08 0.08", "P 0.00 -2.72 0.00 → -0.02 -2.88 -0.06", "P 0.00 0.00 -2.72 → -0.02 -0.06 -2.88"]}, "run_times": ["r²SCAN single point, in the DFT code, 2 runs (65 atoms): 20 to 21 s each on 16 vCPUs (AMD EPYC).", "HSE06 single point, in the DFT code, 2 runs (65 atoms): 120 to 154 s each on 16 vCPUs (AMD EPYC).", "RPA+ single point on r²SCAN's orbitals, in the DFT code, 2 runs (65 atoms): 750 to 933 s each on 32 vCPUs (AMD EPYC).", "RPA+ single point on HSE06's orbitals, in the DFT code, 2 runs (65 atoms): 1,041 to 1,092 s each on 32 vCPUs (AMD EPYC)."]}